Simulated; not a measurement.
{"formula": "Ti2TaAl", "space_group": "Cmcm", "property": "plasma frequency and Fermi velocity", "method": {"name": "r²SCAN", "program": "The DFT code and BoltzTraP2 26.3.1", "known_error": "In our tests on 28 metals, its plasma frequencies missed the measured ones by 13% in the median and were mostly too high, most of all in the magnets Fe and FeSn, at 1.7 and 2.6 times the measured."}, "notes": ["BoltzTraP2 interpolated the bands from 666 irreducible k-points. The sums over the Fermi surface are at 300 K, without spin–orbit coupling. The plasma frequency is Drude's, unscreened. All electrons are taken to have one mean free path λ, which isn't calculated. Correlations that make electrons heavier are left out."], "structure": {"cell": {"a": 6.083, "b": 9.448, "c": 4.647}, "sites": [["Ti", "8g", 0.2315, 0.0976, 0.25], ["Ta", "4c", 0, 0.3638, 0.25], ["Al", "4c", 0, 0.8338, 0.25]], "relaxed_in": "r²SCAN", "starting_structure": "a guess, made by putting other elements into another crystal's structure, and relaxing or resizing it with learned potentials"}, "values": {"plasma_frequency_eV": 2.75, "rms_fermi_velocity_1e5_m_per_s": 2.8, "resistivity_times_mean_free_path_1e-16_ohm_m2": 19.3, "lowest_plasma_frequency_eV": 2.45, "highest_plasma_frequency_eV": 3.02, "resistivity_times_mean_free_path_along_best_axis_1e-16_ohm_m2": 15.6, "resistivity_times_mean_free_path_along_worst_axis_1e-16_ohm_m2": 22.9}, "ground_state": {"method": "r²SCAN", "program": "dft", "energy_above_hull_meV_per_atom": 11, "magnetic_order": "none"}, "notes_on_the_results": {"notes": ["The plasma frequency is 3.02 eV along b, 2.75 along c and 2.45 along a, with a root mean square of 2.75. On their own k-mesh, these sums have 0.62 states per eV and atom at the Fermi level.", "The resistivity times λ is 15.6 × 10⁻¹⁶ Ω m² along b, 21.0 along c and 22.9 along a, with a harmonic mean of 19.3."]}, "run_times": {"this_property": ["r²SCAN single point with band energies (8 atoms, 360 k-points, bands at 106 k-points): 17 s on 4 vCPUs (AMD EPYC).", "r²SCAN single point with band energies, 4 runs (8 atoms, 360 k-points): from 10 s (bands at 266 k-points) to 14 s (bands at 666 k-points) on 16 vCPUs (AMD EPYC), summing to 46 s.", "BoltzTraP2, band interpolation and Boltzmann transport, 3 runs (8 atoms, 7 bands): from 3 s (106 irreducible k-points) to 5 s (666 irreducible k-points) on 4 vCPUs (AMD EPYC), summing to 13 s.", "Together these used 14 vCPU-minutes."]}}